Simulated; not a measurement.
{"formula": "Fr2AgPuBr6", "space_group": "Fm-3m", "property": "a calculation that gave no result", "of": {"calculation": "an absorption spectrum", "settings": {"gap": "HSE06", "wavelength": 589, "thickness": 500}}, "method": {"name": "an absorption spectrum, for the crystal as relaxed in r²SCAN+rVV10", "program": "dft"}, "notes": ["The remaining notes are on the crystal's structure and ground state.", "Nearly all the compounds of Fr from which the hull is built are copies of like elements' compounds, so a missing competing phase is likelier than usual.", "A partly filled 5f shell has several states in r²SCAN, and a calculation can end in one that is up to 0.1 eV per atom above the lowest, with another gap and another ranking of the magnetic orders.", "The ground state's two gaps alone don't show whether spin–orbit coupling has inverted the bands.", "With moments on an open 5f shell, the gap in r²SCAN+rVV10 was typically one to two thirds of HSE06's in our tests, both without spin–orbit coupling, which may narrow them.", "With spin–orbit coupling a gap in r²SCAN+rVV10 is usually too narrow, unless the bands are inverted, so it needn't be nearer the real one than the gap without.", "r²SCAN+rVV10 can choose the wrong magnetic order, or give one to a crystal that really has none."], "caution": "The crystal's structure or ground state is in some doubt; see the notes after the results.", "structure": {"cell": {"a": 11.316}, "sites": [["Fr", "8c", 0.25, 0.25, 0.25], ["Ag", "4a", 0, 0, 0], ["Pu", "4b", 0.5, 0.5, 0.5], ["Br", "24e", 0.2486, 0, 0]], "relaxed_in": "r²SCAN+rVV10", "starting_structure": "a guess, made by putting other elements into another crystal's structure, with its cell estimated from like compounds, by learned potentials and a fit to DFT's volumes"}, "ground_state": {"method": "r²SCAN+rVV10", "program": "dft", "energy_above_hull_meV_per_atom": 0, "magnetic_order": "ferromagnetic", "kind_of_order_is_decided_in_this_method": false}, "notes_on_the_results": {"notes": ["The electrons settled in another state when the spectrum was calculated.", "The remaining notes are on the crystal's structure and ground state.", "The ground state's moments on plutonium are the spins alone, without the orbital moments that spin–orbit coupling brings. The real moments on plutonium, and their order, may be quite different, or they may vanish.", "The magnetic order is undecided, since an order that lay near or below parallel spins in rougher runs has no final run on this structure.", "A distortion to a lower symmetry shifts atoms by up to 0.02 Å, which is averaged out in the structure that is given."]}, "run_times": {"this_calculation": ["r²SCAN+rVV10 single point with independent-particle optics (20 atoms, 18 k-points, 1 k-point for the optics, 58 empty bands, spin-polarised): 80 s on 16 vCPUs (Intel Xeon)."]}}